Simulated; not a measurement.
{"formula": "RhSi4", "space_group": "P3_121", "property": "electric field gradients and quadrupole couplings", "method": {"name": "r²SCAN", "program": "dft", "known_error": "In our tests on 74 crystals, 83 quadrupole couplings of various elements lay typically 10% from the measured ones, and within 25% four times in five, though small ones can be far off."}, "notes": ["The gradients are for atoms at rest. Vzz is the tensor's principal value of largest size. A site's number counts its element's sites in the structure's order."], "caution": "Some of these results are doubtful; see the notes after them.", "values": {"sites": {"Rh": {"Vzz_1e21_V_per_m2": -1.44, "asymmetry": 0.89, "Vzz_axis": "at 66° to its shortest bond (to Si)"}, "Si1": {"Vzz_1e21_V_per_m2": -1.95, "asymmetry": 0.97}, "Si2": {"Vzz_1e21_V_per_m2": 1.69, "asymmetry": 0.5}, "Si3": {"Vzz_1e21_V_per_m2": 3.97, "asymmetry": 0.12}}}, "structure": {"cell": {"a": 5.931, "c": 7.496}, "sites": [["Rh", "3a", 0.3157, 0, "1/3"], ["Si", "3b", 0.0612, 0, "5/6"], ["Si", "3b", 0.6022, 0, "5/6"], ["Si", "6c", 0.2175, 0.4672, 0.9569]], "relaxed_in": "r²SCAN", "starting_structure": "a guess, made by putting other elements into another crystal's structure, and relaxing or resizing it with learned potentials"}, "ground_state": {"method": "r²SCAN", "program": "dft", "energy_above_hull_meV_per_atom": 119, "magnetic_order": "none"}, "notes_on_the_results": {"notes": ["By Löwdin's projections, Rh's d orbitals hold 8.34 electrons, and dxy + dx²−y² − (dxz + dyz)/2 − dz² is −0.06, with z along the axis of Vzz. These counts move charge from anions to cations, so they compare only between sites with like neighbours, and to about 0.03 electron. A positive imbalance makes Vzz more positive, but uneven p orbitals, which aren't counted, often outweigh it.", "At Si1, Si2 and Si3, a coarser mesh of k-points may change the gradient by up to a quarter, or by 0.04 × 10²¹ V/m² where it is small.", "Where the asymmetry is near 1, Vzz's sign and axis say little."]}, "run_times": {"this_property": ["r²SCAN single point with electric field gradients, 2 runs (15 atoms): 13 s (972 k-points) and 17 s (525 k-points) on 16 vCPUs.", "r²SCAN single point (15 atoms, 525 k-points): 11 s on 16 vCPUs (AMD EPYC).", "Together these used 11 vCPU-minutes."]}}